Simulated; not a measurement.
{"property": "local vibrational modes of a defect", "host": "4H-SiC", "formula": "SiC", "defect": "S on a site of C paired with Ti on a site of Si", "symbol": "S_C–Ti_Si", "charge": "+1", "space_group_of_the_host": "P6_3mc", "series": ["Local modes of S on a site of C paired with another defect, in 4H-SiC", "Local modes of S_C–Ti_Si in 4H-SiC, by charge", "Local modes of S_C–Ti_Si(+1) across hosts"], "method": "Every value is calculated by DFT, and not measured, in the plane-wave PAW program VASP 6.6.1, and is in the meta-GGA r²SCAN unless it's under another method's name. The cell has 96 sites, on the lattice of r²SCAN in our DFT code, with one mean-value k-point, a cutoff of 500 eV and the PAW files C_GW_new, S_GW, Si and Ti_sv_GW. Its charge has a uniform background, and its forces no correction for that. Each run began with a rough one in PBEsol, from neutral atoms, whose mismatch in charge can set off a BRMIX warning there. The form and spin that it starts from were the lowest at this charge in HSE06, in a search of many sites, shapes and spins in our DFT code, on an earlier build, in which this charge is stable for some Fermi levels. That leaves out states whose carrier spreads into the host's bands. Such a search misses a lower form in about 4% of cases. r²SCAN relaxed that start, and moved the light atom (S#1) by ±0.02 Å along three axes. The other force constants began as the perfect supercell's in r²SCAN, with guessed springs for new bonds. Those that a local mode needs were then calculated, by further moves along it, until at least 95% of it lay along calculated moves. That analysis is by our own code. To compare methods, the screened hybrid HSE06 and the GGAs PBEsol and RPBE were each set to relax the defect in that cell, and to move one light atom there along its stiffest axis. All keep that one lattice. Each method's own would change its values. There is no dispersion term, spin–orbit coupling, temperature or zero-point expansion of the lattice.", "lab_check": "For modes of heavier atoms, r²SCAN passed a check against 45 measured lines in semiconductors, with none in an oxide. It found no mode for one. Its harmonic values of the rest were 2.0% off on average and 9% at worst, and its changes between defects in one host were 8% off, with the right sign in 269 of the 270 that were over 3%. HSE06 was about 2% off, and PBEsol and RPBE 3 to 4% too low. Over both H and heavier atoms, 45 isotope shifts were 4.6% off. Most of the measured lines were read in abstracts, reviews and tables, and no mode in a gap of the host's bands was among them.", "known_error": "In 95 defects in oxides, nitrides and other crystals with wide gaps, a cell of about twice this size changed local modes by 0.5% on average and 2.6% at most, but for one that relaxed otherwise. A 2×2×2 k-mesh changed those of about 120 defects by 0.2% on average and 3% at most. Harder PAW files at 950 eV changed 115 defects' modes by 0.5% on average and 7% at most. Moving every atom changed three defects' by at most 0.2%. A mode near a band's edge can count as local in one cell and not in another, and one can be missed if it's weakly localised, above all in a gap, or if it lies mostly on a displaced neighbour. Under 1,000 cm⁻¹ HSE06's values, which come from its forces, are now and then rough. ", "definitions": "A local mode here lies outside the perfect crystal's phonon bands (over 1% above their top, or in a gap and 2.5% clear of them), and has at least 30% of its kinetic energy on the light atoms and their neighbours. The defect's other atoms may have modes of their own, which are given apart, and only where they were calculated and lie over 2% above the bands. The point group is that of the atoms within about 3 Å of the defect, to 0.05 Å. Modes that it makes degenerate are given as one, at their mean, since the cell's shape and its k-points can split them, and can lower the point group too. Wavenumbers are harmonic unless they're called anharmonic, and are for each element's commonest isotope. Whether a mode shows in infrared absorption or Raman scattering isn't calculated. A light atom's force constants and own wavenumbers are with every other atom held, along its three principal axes, and aren't lines of a spectrum. Its quartiles are those of the wavenumbers among which its kinetic energy along that axis is shared once all atoms move. Inside the host's bands these are rough, since they rest mostly on the perfect crystal's force constants, and are no sharp lines. A small v is a vacancy.", "structure_in_r²SCAN": {"shape": "One S lies on a 4-fold site of C, with 3 Si at 2.17 to 2.18 Å and 1 Ti at 2.38 Å. One Ti lies 0.65 Å from a 4-fold site of Si, with 4 C at 1.97 to 2.39 Å, 1 S at 2.38 Å and 1 Si at 2.64 Å. Those two atoms are 2.38 Å apart.", "point_group": "Cs, but within 0.15 Å of C3v", "atoms_Å": {"S#1": "0.000 0.000 0.000", "Si#2": "1.733 -0.989 0.848", "Si#3": "-1.742 -0.988 0.845", "Si#4": "-0.006 2.012 0.844", "Ti#5": "0.014 -0.042 -2.375"}, "largest_force_left_eV/Å": 0.007}, "electrons_in_r²SCAN": {"net_spin_μB": 1, "moments_in_the_atoms'_spheres_μB": {"Ti#5": 0.57}, "least_gap_within_one_spin_at_the_k_point_eV": 0.67, "energies_of_other_net_spins_above_it_unrelaxed_eV": {"3 μB": 2.5}}, "top_of_the_host's_phonon_bands_in_r²SCAN": "956 cm⁻¹, from the force constants of a perfect cell of 160 sites. Those lack the long-range field of the longest longitudinal optical waves, which may lie higher, or in a gap. Without that field a gap among the optical bands can also close, and a mode in it then isn't listed.", "local_modes": "In r²SCAN none was found about S#1, whose motion is shared among the host's own modes, or only weakly localised.", "light_atoms_in_r²SCAN": [{"atom": "S#1", "neighbours_Å": {"Si#2": 2.168, "Si#3": 2.173, "Si#4": 2.182, "Ti#5": 2.376}, "principal_axes": [{"axis": "-0.86 0.45 -0.24", "force_constant_eV/Å²": 19.5, "own_wavenumber_cm⁻¹": 407, "quartiles_cm⁻¹": [260, 380, 520]}, {"axis": "0.50 0.84 -0.22", "force_constant_eV/Å²": 18.9, "own_wavenumber_cm⁻¹": 400, "quartiles_cm⁻¹": [260, 360, 500]}, {"axis": "-0.10 0.31 0.95", "force_constant_eV/Å²": 17.6, "own_wavenumber_cm⁻¹": 386, "quartiles_cm⁻¹": [280, 380, 450]}]}], "own_wavenumber_of_S#1_along_its_stiffest_axis": {"by_method_cm⁻¹": {"r²SCAN": 407, "HSE06": 409, "PBEsol": 390, "RPBE": 398}, "methods'_range_as_%_of_their_mean": 4.8}, "bonds_by_method_Å": {"mean from S#1 to Si#2, Si#3 and Si#4": {"r²SCAN": 2.174, "HSE06": 2.174, "PBEsol": 2.184, "RPBE": 2.18}}, "host_crystal": {"primitive_cell_Å": ["3.0779 0.0000 0.0000", "-1.5390 2.6655 0.0000", "0.0000 0.0000 10.0772"], "supercell_matrices": {"96 sites": [[4, 2, 0], [-2, 2, 0], [1, 2, 1]]}}, "run_times": ["r²SCAN relaxation, force constants and local modes, in VASP, in the small cell (96 atoms): 3,864 s on 16 vCPUs (AMD EPYC).", "HSE06 relaxation and displacements, in VASP, in the small cell (96 atoms): 3,810 s on 32 vCPUs (Intel Xeon).", "PBEsol relaxation and displacements, in VASP, in the small cell (96 atoms): 571 s on 16 vCPUs (Intel Xeon).", "RPBE relaxation and displacements, in VASP, in the small cell (96 atoms): 369 s on 16 vCPUs (Intel Xeon).", "r²SCAN single point at another spin, in VASP, in the small cell (96 atoms): 282 s on 16 vCPUs (AMD EPYC)."]}